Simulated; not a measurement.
{"material": "Fm-3m Co(111) on Pnma SrZnO₂(001)", "family": "metals on semiconductors and insulators", "design": {"substrate": "SrZnO2", "film": "Co Fm-3m", "fit": 1}, "method": "One abrupt interface between two stoichiometric slabs in vacuum, at 0 K, with the film strained to the substrate. Indices are on the axes of each space group's standard setting. Each crystal was relaxed beforehand in r²SCAN+rVV10 in VASP. The learned potential PET-MAD ranked its faces and endings, and with D3 chose the arrangement, and but for magnetic metals and some other magnets set the film's thinning and inner displacements and each slab's far face, which DFT holds as they are. r²SCAN+rVV10 in our DFT code (PAW, 480 eV, dipole correction) relaxed up to 6 Å on each side of the interface, and the same atoms of each slab alone, for up to three pairs of endings. The values are those of the pair with the highest work of separation less the cost of its two cuts, which is the potential's less what the bare slabs gain in DFT. Band edges are those of the unstrained bulk crystals in HSE06, plus any spin–orbit shift from r²SCAN in VASP, lined up by the atoms' potentials in each slab's middle, and followed to the interface along any field there.", "check_against_measurements": {"summary": "The barriers were compared with published measurements on 249 pairs, whatever face was measured and with a pair's two barriers related by its measured gap, and were 0.45 eV off for electrons and 0.53 for holes (root mean square), with the largest misses on wide gaps. Their differences between two substrates under one metal beat predicting none, though for electrons only narrowly without the gaps of over 5 eV, but those between two metals on one substrate didn't: they were 0.44 eV off against 0.38, though 70% of those measured at 0.2 eV or more had the right sign. The works were compared with those of 62 pairs, mostly from liquid drops on ceramics or glass and then raised by 28% (the median by which the solid metals' calculated surface energies exceed their liquids' measured surface tensions), and were 0.76 J/m² too high on average, most of all on nitrides, SiC and diamond, and their differences were worse than predicting none (1.04 against 0.54 J/m²). The dipole is unchecked. Where two metals' barriers were calculated to differ by 0.65 eV or more, the measured difference was typically a third of that, so a ranking of metals is the calculation's, and may not hold in real contacts. The 25 electron barriers that were calculated at 0.6 eV or less, with 1.5 eV or more for holes, were 0.5 eV too low on average. About a fifth of the library was added after this comparison: most of its magnets, ordered alloys and semimetals, every crystal of over 24 atoms, and those with Pr, Nd or a noble gas. Eleven electron barriers with those metals, seven of them Cr's, were then 0.77 eV off, or 0.43 without Cr on BN, which was 2.2 eV too low. Three more were stopped unfinished.", "properties": {"electron barrier": {"bar": "missed, with an error in a change of substrate of 0.63 eV, against a bar of 0.40 and 1.31 for predicting no change", "least_change_taken_as_resolved": "0.65 eV"}, "hole barrier": {"bar": "missed, with an error in a change of substrate of 0.80 eV, against a bar of 0.40 and 1.71 for predicting no change", "least_change_taken_as_resolved": "0.8 eV"}}, "failed": {"a barrier's change between two metals on one substrate": "an error of 0.44 eV, against a bar of 0.40 and 0.38 for predicting no change", "work of separation": "an error in a change of 1.04 J/m², against a bar of 0.45 and 0.54 for predicting no change"}}, "known_limit": "Against measurements of liquid metals on crystals with a gap, this method's works of separation did worse than predicting no change. They are those of ideal, clean faces, and can be many times the measured ones, above all on diamond, SiC and nitrides.", "warnings": ["Nothing tests how far the two crystals would react in time, or whether this interface could be grown. Other faces, endings or oxygen contents can give very different values."], "substrate": {"formula": "SrZnO2", "space_group": "Pnma", "lattice_lengths_A": [5.791, 3.333, 11.318], "face": "(001)", "cells_in_the_ending": 1, "outer_planes_before_relaxing": "O, SrZn at 1.0 Å, O₂ at 2.4 Å", "on_the_relaxed_bare_face": "each element's outermost atom lies at a depth of 0.0 Å for O, 0.7 Å for Zn and 1.0 Å for Sr", "hse06_gap_eV": 3.86, "r2scan_rvv10_gap_without_spin_orbit_coupling_eV": 2.74, "spin_orbit_coupling_included": true, "bare_ionisation_energy_eV": 6.43, "bare_electron_affinity_eV": 2.57}, "film": {"formula": "Co", "space_group": "Fm-3m", "lattice_lengths_A": [3.502, 3.502, 3.502], "face": "(111)", "cells_in_the_ending": 1, "outer_planes_before_relaxing": "Co, Co at 2.0 Å", "note": "The lattice lengths are the unstrained crystal's, and the bare levels the strained film's.", "bare_work_function_eV": 5.09}, "fit": "7 cells of Co(111) on 2 of SrZnO₂(001), with [12-3] along [010], in 38.6 Å² and 106 atoms; the film is strained by +2.1% and +1.7% in the plane and −2.1% along its normal", "values": {"electron_barrier_eV": 0.8, "hole_barrier_eV": 3.06, "work_of_separation_J_per_m2": 1.7, "shortest_distance_across_A": 1.97, "interface_dipole_eV": 1.72}, "standard_errors": {}, "definitions": {"electron_barrier_eV": "The substrate's conduction edge less the Fermi level.", "hole_barrier_eV": "The Fermi level less the substrate's valence edge.", "work_of_separation_J_per_m2": "The energy to part the interface into two relaxed slabs, with the film still strained.", "shortest_distance_across_A": "The shortest distance between an atom of the substrate and one of the film.", "interface_dipole_eV": "How far joining raises the film's levels against the substrate's, from where a common vacuum level puts them."}, "search": ["the learned potential PET-MAD, with D3's dispersion, relaxed 32 placings, and has a work of separation of 1.93 J/m² for this one", "SrZnO₂ ends, before relaxing and in one cell of its face, in O, SrZn at 1.0 Å, O₂ at 2.4 Å", "the potential has no spin, and was given Ni in place of Co", "in the search, ferromagnetic Co kept its bulk's structure throughout"], "other_endings": [], "bonding": "shortest distance across 1.97 Å (Co–O, the film's atom first); contacts within 1.17 times their covalent radii and 0.7 Å of both atoms' shortest: Co–O 7.8 per nm² at 1.97–2.12 Å, Co–Zn 2.6 per nm² at 2.74 Å, Co–Sr 10.4 per nm² at 3.00–3.48 Å", "structure": {"cell_A": [[-6.666, 0.0, 0.0], [-3.333, -5.791, 0.0], [0.0, 0.0, 46.08]], "symbols": "O Zn Sr O O Sr Zn O O Zn Sr O O Sr Zn O O Zn Sr O O Sr Zn O O Zn Sr O O Sr Zn O O Zn Sr O O Sr Zn O O Zn Sr O O Sr Zn O O Zn Sr O O Sr Zn O O Zn Sr O O Sr Zn O Co Co Co Co Co Co Co Co Co Co Co Co Co Co Co Co Co Co Co Co Co Co Co Co Co Co Co Co Co Co Co Co Co Co Co Co Co Co Co Co Co Co", "substrate_atoms": 64, "positions_from_the_learned_potential_A": [[-4.17, -1.38, 6.56], [-5.83, -1.85, 7.26], [-4.17, -4.91, 7.51], [-5.83, -3.35, 8.56], [-5.83, -0.37, 8.88], [-4.17, -1.89, 10.0], [-5.83, -4.69, 10.12], [-4.16, -4.3, 11.1], [-5.83, -1.5, 11.98], [-4.17, -1.18, 13.0], [-5.83, -4.01, 13.01], [-4.17, -5.5, 14.27], [-4.17, -2.61, 14.44], [-5.83, -1.11, 15.7], [-4.17, -4.08, 15.71], [-5.83, -4.4, 16.73], [-4.17, -1.39, 17.64], [-5.83, -1.71, 18.66], [-4.17, -4.68, 18.67], [-5.83, -3.19, 19.93], [-5.83, -0.29, 20.1], [-4.17, -1.78, 21.36], [-5.83, -4.61, 21.37], [-4.17, -4.29, 22.39], [-5.83, -1.44, 23.31], [-4.16, -1.06, 24.27], [-5.83, -3.9, 24.31], [-4.21, -5.4, 25.55], [-4.18, -2.5, 25.76], [-5.83, -0.96, 26.88], [-4.22, -3.9, 27.11], [-5.83, -4.55, 28.04], [-0.83, -1.38, 6.56], [-2.5, -1.85, 7.26], [-7.5, -4.91, 7.51], [-2.5, -3.35, 8.56], [-2.5, -0.37, 8.88], [-7.5, -1.89, 10.0], [-9.16, -4.69, 10.12], [-7.5, -4.3, 11.1], [-2.5, -1.5, 11.98], [-0.83, -1.18, 13.0], [-2.5, -4.01, 13.01], [-7.5, -5.5, 14.27], [-7.5, -2.61, 14.44], [-2.5, -1.11, 15.7], [-7.5, -4.08, 15.71], [-9.17, -4.4, 16.73], [-0.83, -1.39, 17.64], [-2.5, -1.71, 18.66], [-7.5, -4.68, 18.67], [-2.5, -3.19, 19.93], [-2.5, -0.29, 20.1], [-7.5, -1.78, 21.36], [-9.17, -4.61, 21.37], [-7.5, -4.29, 22.39], [-2.5, -1.48, 23.31], [-0.84, -1.06, 24.27], [-2.5, -3.92, 24.35], [-7.46, -5.4, 25.55], [-7.48, -2.51, 25.76], [-2.5, -1.02, 26.88], [-7.47, -3.92, 27.09], [-9.18, -4.47, 27.75], [-3.0, -3.21, 39.52], [-3.48, -1.83, 37.54], [-4.43, -2.93, 35.56], [-3.0, -3.21, 33.58], [-3.48, -1.83, 31.6], [-4.43, -2.93, 29.62], [-2.52, -0.72, 39.52], [-6.33, -5.14, 37.54], [-3.95, -0.45, 35.56], [-2.52, -0.72, 33.58], [-6.33, -5.14, 31.6], [-3.95, -0.45, 29.62], [-7.28, -2.38, 39.52], [-1.09, -1.0, 37.54], [-2.05, -2.1, 35.56], [-7.28, -2.38, 33.58], [-1.09, -1.0, 31.6], [-2.05, -2.1, 29.62], [-3.48, -5.69, 39.52], [-3.95, -4.31, 37.54], [-4.9, -5.41, 35.56], [-3.48, -5.69, 33.58], [-3.95, -4.31, 31.6], [-4.9, -5.41, 29.62], [-4.9, -1.55, 39.52], [-5.38, -0.17, 37.54], [-6.33, -1.27, 35.56], [-4.9, -1.55, 33.58], [-5.38, -0.17, 31.6], [-6.33, -1.27, 29.62], [-7.76, -4.86, 39.52], [-8.24, -3.48, 37.54], [-9.19, -4.58, 35.56], [-7.76, -4.86, 33.58], [-8.24, -3.48, 31.6], [-9.19, -4.58, 29.62], [-5.38, -4.03, 39.52], [-5.86, -2.65, 37.54], [-6.81, -3.76, 35.56], [-5.38, -4.03, 33.58], [-5.86, -2.65, 31.6], [-6.81, -3.76, 29.62]], "relaxed_positions_A": [[-4.17, -1.38, 6.56], [-5.83, -1.85, 7.26], [-4.17, -4.91, 7.51], [-5.83, -3.35, 8.56], [-5.83, -0.37, 8.88], [-4.17, -1.89, 10.0], [-5.83, -4.69, 10.12], [-4.16, -4.3, 11.1], [-5.83, -1.5, 11.98], [-4.17, -1.18, 13.0], [-5.83, -4.01, 13.01], [-4.17, -5.5, 14.27], [-4.17, -2.61, 14.44], [-5.83, -1.11, 15.7], [-4.17, -4.08, 15.71], [-5.83, -4.4, 16.73], [-4.17, -1.39, 17.64], [-5.83, -1.71, 18.66], [-4.17, -4.68, 18.67], [-5.83, -3.19, 19.93], [-5.83, -0.29, 20.1], [-4.17, -1.78, 21.36], [-5.83, -4.61, 21.37], [-4.17, -4.29, 22.39], [-5.84, -1.45, 23.26], [-4.18, -1.1, 24.25], [-5.85, -3.93, 24.29], [-4.24, -5.43, 25.51], [-4.23, -2.53, 25.73], [-5.86, -0.94, 26.86], [-4.3, -3.98, 27.04], [-5.87, -4.65, 27.99], [-0.83, -1.38, 6.56], [-2.5, -1.85, 7.26], [-7.5, -4.91, 7.51], [-2.5, -3.35, 8.56], [-2.5, -0.37, 8.88], [-7.5, -1.89, 10.0], [-9.16, -4.69, 10.12], [-7.5, -4.3, 11.1], [-2.5, -1.5, 11.98], [-0.83, -1.18, 13.0], [-2.5, -4.01, 13.01], [-7.5, -5.5, 14.27], [-7.5, -2.61, 14.44], [-2.5, -1.11, 15.7], [-7.5, -4.08, 15.71], [-9.17, -4.4, 16.73], [-0.83, -1.39, 17.64], [-2.5, -1.71, 18.66], [-7.5, -4.68, 18.67], [-2.5, -3.19, 19.93], [-2.5, -0.29, 20.1], [-7.5, -1.78, 21.36], [-9.17, -4.61, 21.37], [-7.5, -4.29, 22.39], [-2.51, -1.51, 23.28], [-0.85, -1.1, 24.25], [-2.52, -3.95, 24.35], [-7.47, -5.43, 25.51], [-7.47, -2.53, 25.73], [-2.52, -1.11, 26.85], [-7.45, -3.96, 27.04], [-9.21, -4.38, 27.63], [-2.99, -3.2, 39.62], [-3.47, -1.82, 37.64], [-4.42, -2.92, 35.66], [-2.98, -3.2, 33.66], [-3.45, -1.81, 31.69], [-4.37, -2.82, 29.76], [-2.51, -0.71, 39.62], [-6.32, -5.13, 37.64], [-3.94, -0.44, 35.66], [-2.52, -0.71, 33.68], [-6.3, -5.11, 31.64], [-3.98, -0.47, 29.75], [-7.28, -2.37, 39.62], [-1.09, -0.99, 37.64], [-2.04, -2.09, 35.66], [-7.28, -2.37, 33.67], [-1.09, -0.98, 31.69], [-1.98, -2.07, 29.76], [-3.47, -5.68, 39.62], [-3.94, -4.3, 37.64], [-4.89, -5.4, 35.66], [-3.46, -5.67, 33.68], [-3.91, -4.31, 31.61], [-4.88, -5.4, 29.66], [-4.89, -1.54, 39.62], [-5.37, -0.16, 37.64], [-6.32, -1.26, 35.66], [-4.9, -1.53, 33.67], [-5.36, -0.13, 31.67], [-6.34, -1.25, 29.81], [-7.75, -4.85, 39.62], [-8.23, -3.47, 37.64], [-9.18, -4.57, 35.66], [-7.74, -4.85, 33.67], [-8.21, -3.5, 31.62], [-9.17, -4.54, 29.59], [-5.37, -4.02, 39.62], [-5.85, -2.64, 37.64], [-6.8, -3.75, 35.66], [-5.36, -4.03, 33.67], [-5.83, -2.65, 31.68], [-6.71, -3.64, 29.66]], "largest_force_eV_per_A": 0.07}, "run_times": ["structure search with the learned potential PET-MAD and D3 (106 atoms): 147 s on 16 vCPUs (Intel Xeon).", "r²SCAN+rVV10 potentials and edges of a bulk crystal in our DFT code (16 atoms): 10 s on 16 vCPUs (Intel Xeon).", "HSE06 band edges of a bulk crystal in our DFT code (16 atoms): 8 s on 16 vCPUs (AMD EPYC).", "r²SCAN+rVV10 relaxation of a slab in our DFT code, 3 runs (42 to 106 atoms): 63 to 1,418 s each on 16 vCPUs (AMD EPYC).", "r²SCAN+rVV10 single point of a slab in our DFT code (106 atoms): 382 s on 60 vCPUs (AMD EPYC).", "r²SCAN+rVV10 single point of a slab in our DFT code, 2 runs (42 to 64 atoms): 83 to 129 s each on 16 vCPUs (AMD EPYC)."]}